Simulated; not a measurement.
{"material": "P6/mmm MgB₂(10-11) on Pm-3m RbCaF₃(100)", "family": "metals on semiconductors and insulators", "design": {"substrate": "RbCaF3", "film": "MgB2", "fit": 1}, "method": "One abrupt interface between two stoichiometric slabs in vacuum, at 0 K, with the film strained to the substrate. Indices are on the axes of each space group's standard setting. Each crystal was relaxed beforehand in r²SCAN+rVV10 in VASP. The learned potential PET-MAD ranked its faces and endings, and with D3 chose the arrangement, and but for magnetic metals and some other magnets set the film's thinning and inner displacements and each slab's far face, which DFT holds as they are. r²SCAN+rVV10 in our DFT code (PAW, 480 eV, dipole correction) relaxed up to 6 Å on each side of the interface, and the same atoms of each slab alone, for up to three pairs of endings. The values are those of the pair with the highest work of separation less the cost of its two cuts, which is the potential's less what the bare slabs gain in DFT. Band edges are those of the unstrained bulk crystals in HSE06, plus any spin–orbit shift from r²SCAN in VASP, lined up by the atoms' potentials in each slab's middle, and followed to the interface along any field there.", "check_against_measurements": {"summary": "The barriers were compared with published measurements on 249 pairs, whatever face was measured and with a pair's two barriers related by its measured gap, and were 0.45 eV off for electrons and 0.53 for holes (root mean square), with the largest misses on wide gaps. Their differences between two substrates under one metal beat predicting none, though for electrons only narrowly without the gaps of over 5 eV, but those between two metals on one substrate didn't: they were 0.44 eV off against 0.38, though 70% of those measured at 0.2 eV or more had the right sign. The works were compared with those of 62 pairs, mostly from liquid drops on ceramics or glass and then raised by 28% (the median by which the solid metals' calculated surface energies exceed their liquids' measured surface tensions), and were 0.76 J/m² too high on average, most of all on nitrides, SiC and diamond, and their differences were worse than predicting none (1.04 against 0.54 J/m²). The dipole is unchecked. Where two metals' barriers were calculated to differ by 0.65 eV or more, the measured difference was typically a third of that, so a ranking of metals is the calculation's, and may not hold in real contacts. The 25 electron barriers that were calculated at 0.6 eV or less, with 1.5 eV or more for holes, were 0.5 eV too low on average. About a fifth of the library was added after this comparison: most of its magnets, ordered alloys and semimetals, every crystal of over 24 atoms, and those with Pr, Nd or a noble gas. Eleven electron barriers with those metals, seven of them Cr's, were then 0.77 eV off, or 0.43 without Cr on BN, which was 2.2 eV too low. Three more were stopped unfinished.", "properties": {"electron barrier": {"bar": "missed, with an error in a change of substrate of 0.63 eV, against a bar of 0.40 and 1.31 for predicting no change", "least_change_taken_as_resolved": "0.65 eV"}, "hole barrier": {"bar": "missed, with an error in a change of substrate of 0.80 eV, against a bar of 0.40 and 1.71 for predicting no change", "least_change_taken_as_resolved": "0.8 eV"}}, "failed": {"a barrier's change between two metals on one substrate": "an error of 0.44 eV, against a bar of 0.40 and 0.38 for predicting no change", "work of separation": "an error in a change of 1.04 J/m², against a bar of 0.45 and 0.54 for predicting no change"}}, "known_limit": "Against measurements of liquid metals on crystals with a gap, this method's works of separation did worse than predicting no change. They are those of ideal, clean faces, and can be many times the measured ones, above all on diamond, SiC and nitrides.", "warnings": ["Nothing tests how far the two crystals would react in time, or whether this interface could be grown. Other faces, endings or oxygen contents can give very different values."], "substrate": {"formula": "RbCaF3", "space_group": "Pm-3m", "lattice_lengths_A": [4.438, 4.438, 4.438], "face": "(100)", "cells_in_the_ending": 1, "outer_planes_before_relaxing": "CaF₂, RbF at 2.2 Å", "on_the_relaxed_bare_face": "each element's outermost atom lies at a depth of 0.0 Å for F, 0.0 Å for Ca and 2.1 Å for Rb", "hse06_gap_eV": 8.72, "r2scan_rvv10_gap_without_spin_orbit_coupling_eV": 7.38, "spin_orbit_coupling_included": true, "bare_ionisation_energy_eV": 8.13, "bare_electron_affinity_eV": -0.59}, "film": {"formula": "MgB2", "space_group": "P6/mmm", "lattice_lengths_A": [3.068, 3.068, 3.491], "face": "(10-11)", "cells_in_the_ending": 1, "outer_planes_before_relaxing": "B, Mg at 0.4 Å, B at 0.7 Å, B at 2.1 Å", "on_the_relaxed_bare_face": "each element's outermost atom lies at a depth of 0.0 Å for B and 0.2 Å for Mg", "note": "The lattice lengths are the unstrained crystal's, and the bare levels the strained film's.", "bare_work_function_eV": 3.56}, "fit": "3 cells of MgB₂(10-11) on 2 of RbCaF₃(100), with [01-1-1] along [011], in 39.4 Å² and 104 atoms; the film is strained by +1.1% and −3.6% in the plane and −0.1% along its normal", "values": {"electron_barrier_eV": 2.36, "hole_barrier_eV": 6.36, "work_of_separation_J_per_m2": 0.87, "shortest_distance_across_A": 2.06, "interface_dipole_eV": 1.79}, "standard_errors": {}, "definitions": {"electron_barrier_eV": "The substrate's conduction edge less the Fermi level.", "hole_barrier_eV": "The Fermi level less the substrate's valence edge.", "work_of_separation_J_per_m2": "The energy to part the interface into two relaxed slabs, with the film still strained.", "shortest_distance_across_A": "The shortest distance between an atom of the substrate and one of the film.", "interface_dipole_eV": "How far joining raises the film's levels against the substrate's, from where a common vacuum level puts them."}, "search": ["the learned potential PET-MAD, with D3's dispersion, relaxed 32 placings of 2 pairs of endings, and has a work of separation of 1.09 J/m² for this one", "RbCaF₃ ends, before relaxing and in one cell of its face, in CaF₂, RbF at 2.2 Å", "MgB₂ ends, before relaxing and in one cell of its face, in B, Mg at 0.4 Å, B at 0.7 Å, B at 2.1 Å"], "other_endings": ["in the same DFT with RbCaF₃ ending in RbF, CaF₂ at 2.2 Å, which ranks 0.20 J/m² behind: electron barrier 1.36 eV, hole barrier 7.36 eV, dipole +2.52 eV and work of separation 0.67 J/m², with a bare ionisation energy of 8.40 eV for RbCaF₃ and Mg–F nearest across (its joined cell's furthest atom, of Mg, moved 0.51 Å)"], "bonding": "shortest distance across 2.06 Å (Mg–F, the film's atom first); contacts within 1.17 times their covalent radii and 0.7 Å of both atoms' shortest: Mg–F 5.1 per nm² at 2.06 Å, B–Ca 10.2 per nm² at 2.74–3.02 Å", "structure": {"cell_A": [[4.438, 4.438, 0.0], [-4.438, 4.438, 0.0], [0.0, 0.0, 48.0]], "symbols": "Rb F Ca F F Rb F Ca F F Rb F Ca F F Rb F Ca F F Rb F Ca F F Rb F Ca F F Rb F Ca F F Rb F Ca F F Rb F Ca F F Rb F Ca F F B Mg B B Mg B B Mg B B Mg B B Mg B B Mg B B Mg B B Mg B B Mg B B Mg B B Mg B B Mg B B Mg B B Mg B B Mg B B Mg B B Mg B B Mg B", "substrate_atoms": 50, "positions_from_the_learned_potential_A": [[4.44, 4.44, 7.54], [2.22, 2.22, 7.32], [2.21, 2.22, 9.53], [-0.0, 2.21, 9.56], [-2.22, 4.44, 9.56], [4.43, 4.43, 11.79], [2.22, 2.22, 11.76], [2.22, 2.22, 13.97], [0.0, 2.22, 13.97], [-2.22, 4.44, 13.97], [0.0, 0.0, 16.19], [2.22, 2.22, 16.19], [2.22, 2.22, 18.41], [0.0, 2.22, 18.41], [-2.22, 4.44, 18.41], [0.0, 0.0, 20.63], [2.22, 2.22, 20.63], [2.22, 2.22, 22.85], [0.0, 2.22, 22.85], [-2.22, 4.44, 22.85], [-0.0, 8.86, 24.96], [-2.2, 6.64, 25.1], [-2.19, 6.65, 27.3], [0.01, 1.79, 27.79], [-1.92, 4.43, 26.97], [-0.0, 4.44, 7.54], [-2.22, 2.22, 7.32], [2.21, 6.65, 9.53], [-0.0, 6.65, 9.56], [2.21, 4.44, 9.56], [-0.01, 4.43, 11.79], [-2.22, 2.22, 11.76], [2.22, 6.66, 13.97], [0.0, 6.66, 13.97], [2.22, 4.44, 13.97], [0.0, 4.44, 16.19], [2.22, 6.66, 16.19], [2.22, 6.66, 18.41], [0.0, 6.66, 18.41], [2.22, 4.44, 18.41], [0.0, 4.44, 20.63], [2.22, 6.66, 20.63], [2.22, 6.66, 22.85], [0.0, 6.66, 22.85], [2.22, 4.44, 22.85], [0.01, 4.44, 24.87], [-2.24, 2.24, 25.1], [-2.2, 2.22, 27.3], [0.02, 7.08, 27.8], [1.95, 4.44, 26.93], [1.68, 2.96, 40.68], [3.68, 4.44, 40.56], [1.2, 4.43, 40.28], [0.1, 4.43, 38.76], [2.09, 2.96, 38.33], [4.05, 4.43, 38.07], [2.97, 4.44, 36.66], [0.47, 4.44, 36.29], [2.42, 2.96, 35.96], [1.34, 2.96, 34.56], [3.29, 4.44, 34.22], [0.78, 4.44, 33.86], [-0.28, 7.4, 32.43], [1.66, 2.95, 32.21], [3.7, 4.44, 31.75], [2.54, 4.44, 30.27], [0.07, 7.39, 29.79], [2.05, 2.97, 29.92], [1.68, 5.91, 40.68], [-0.76, 2.96, 40.56], [1.2, 7.39, 40.28], [0.1, 7.39, 38.76], [2.09, 5.92, 38.33], [-0.39, 2.96, 38.07], [-1.46, 2.96, 36.66], [0.47, 7.4, 36.29], [2.42, 5.91, 35.96], [1.34, 5.92, 34.56], [-1.15, 2.96, 34.22], [0.79, 7.4, 33.86], [-0.28, 1.47, 32.43], [1.66, 5.92, 32.21], [-0.77, 2.94, 31.76], [-1.91, 2.96, 30.2], [0.07, 1.49, 29.79], [2.05, 5.91, 29.92], [-2.75, 4.44, 40.68], [-0.76, 5.92, 40.56], [1.2, 1.48, 40.28], [0.1, 1.48, 38.76], [-2.34, 4.44, 38.33], [-0.39, 5.91, 38.07], [-1.46, 5.91, 36.66], [0.47, 1.48, 36.29], [-2.02, 4.43, 35.96], [-3.1, 4.44, 34.56], [-1.15, 5.92, 34.22], [0.79, 1.48, 33.86], [-0.31, 4.44, 32.44], [-2.78, 4.44, 32.16], [-0.77, 5.93, 31.76], [-1.91, 5.92, 30.21], [0.08, 4.44, 30.03], [-2.33, 4.44, 29.79]], "relaxed_positions_A": [[4.44, 4.44, 7.54], [2.22, 2.22, 7.32], [2.21, 2.22, 9.53], [-0.0, 2.21, 9.56], [-2.22, 4.44, 9.56], [4.43, 4.43, 11.79], [2.22, 2.22, 11.76], [2.22, 2.22, 13.97], [0.0, 2.22, 13.97], [-2.22, 4.44, 13.97], [0.0, 0.0, 16.19], [2.22, 2.22, 16.19], [2.22, 2.22, 18.41], [0.0, 2.22, 18.41], [-2.22, 4.44, 18.41], [0.0, 0.0, 20.63], [2.22, 2.22, 20.63], [2.22, 2.22, 22.85], [0.0, 2.22, 22.85], [-2.22, 4.44, 22.85], [0.0, 8.87, 25.1], [-2.22, 6.68, 25.07], [-2.19, 6.64, 27.29], [0.03, 1.78, 27.73], [-1.94, 4.44, 26.8], [-0.0, 4.44, 7.54], [-2.22, 2.22, 7.32], [2.21, 6.65, 9.53], [-0.0, 6.65, 9.56], [2.21, 4.44, 9.56], [-0.01, 4.43, 11.79], [-2.22, 2.22, 11.76], [2.22, 6.66, 13.97], [0.0, 6.66, 13.97], [2.22, 4.44, 13.97], [0.0, 4.44, 16.19], [2.22, 6.66, 16.19], [2.22, 6.66, 18.41], [0.0, 6.66, 18.41], [2.22, 4.44, 18.41], [0.0, 4.44, 20.63], [2.22, 6.66, 20.63], [2.22, 6.66, 22.85], [0.0, 6.66, 22.85], [2.22, 4.44, 22.85], [0.04, 4.44, 24.88], [-2.22, 2.19, 25.07], [-2.19, 2.24, 27.29], [0.03, 7.09, 27.73], [1.97, 4.44, 26.89], [1.62, 2.96, 40.74], [3.62, 4.44, 40.62], [1.14, 4.44, 40.35], [0.04, 4.44, 38.83], [2.03, 2.96, 38.4], [3.99, 4.44, 38.14], [2.92, 4.44, 36.72], [0.41, 4.44, 36.36], [2.36, 2.96, 36.03], [1.28, 2.96, 34.62], [3.24, 4.44, 34.26], [0.74, 4.44, 33.9], [-0.33, 7.4, 32.45], [1.63, 2.95, 32.2], [3.66, 4.44, 31.8], [2.53, 4.44, 30.27], [0.07, 7.39, 29.77], [2.07, 2.97, 29.91], [1.62, 5.92, 40.74], [-0.82, 2.96, 40.62], [1.14, 7.4, 40.35], [0.04, 7.4, 38.83], [2.03, 5.92, 38.4], [-0.44, 2.96, 38.14], [-1.52, 2.96, 36.72], [0.41, 7.4, 36.36], [2.36, 5.92, 36.03], [1.28, 5.92, 34.62], [-1.21, 2.96, 34.26], [0.75, 7.4, 33.9], [-0.33, 1.48, 32.45], [1.62, 5.92, 32.2], [-0.8, 2.95, 31.79], [-1.92, 2.96, 30.2], [0.07, 1.48, 29.77], [2.07, 5.91, 29.91], [-2.81, 4.44, 40.74], [-0.82, 5.92, 40.62], [1.14, 1.48, 40.35], [0.04, 1.48, 38.83], [-2.4, 4.44, 38.4], [-0.44, 5.92, 38.14], [-1.52, 5.92, 36.72], [0.41, 1.48, 36.36], [-2.08, 4.44, 36.03], [-3.16, 4.44, 34.62], [-1.21, 5.92, 34.26], [0.75, 1.48, 33.9], [-0.34, 4.44, 32.45], [-2.81, 4.44, 32.15], [-0.8, 5.93, 31.79], [-1.92, 5.92, 30.2], [0.1, 4.44, 30.0], [-2.33, 4.44, 29.79]], "largest_force_eV_per_A": 0.041}, "run_times": ["structure search with the learned potential PET-MAD and D3 (104 atoms): 240 s on 16 vCPUs (AMD EPYC).", "r²SCAN+rVV10 potentials and edges of a bulk crystal in our DFT code (5 atoms): 3 s on 16 vCPUs (AMD EPYC).", "HSE06 band edges of a bulk crystal in our DFT code (5 atoms): 7 s on 16 vCPUs (Intel Xeon).", "r²SCAN+rVV10 relaxation of a slab in our DFT code, 4 runs (50 to 104 atoms): 52 to 461 s each on 16 vCPUs (AMD EPYC).", "r²SCAN+rVV10 single point of a slab in our DFT code, 5 runs (50 to 104 atoms): 26 to 384 s each on 16 vCPUs (AMD EPYC, Intel Xeon).", "r²SCAN+rVV10 relaxation of a slab in our DFT code (104 atoms): 1,104 s on 16 vCPUs (Intel Xeon)."]}